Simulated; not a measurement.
{"property": "how strain changes a point defect's energies", "host": "zinc-blende GaSb", "formula": "GaSb", "defect": "Cu on a site of Ga", "symbol": "Cu_Ga", "method": "Plane-wave PAW DFT, in a supercell of 256 sites with one k-point away from Γ, Gaussian smearing of 0.01 eV and no symmetry, at 0 K and without vibrations, dispersion or spin–orbit coupling. Each charge starts from its own lowest site, structure and spin, which a search of many sites, rebonded shapes and random moves had found in r²SCAN and HSE06, without strain. HSE06 relaxed the atoms to 0.005 eV/Å without strain, and to 0.01 at each strain of the series. DD-r²SCAN and r²SCAN each moved the atoms again, without strain. Each method has its own lattice and elastic constants, and its cutoff's middle is 390 eV in HSE06, 450 eV in DD-r²SCAN and 450 eV in r²SCAN. DD-r²SCAN is a dielectric-dependent global hybrid on r²SCAN, whose 6.5% of exact exchange is the inverse of r²SCAN's optical permittivity. Each relaxed cell was searched for lower electronic states, with an open shell's net spin held. A strained one starts from the unstrained structure and magnetic order, so another form may come lower under strain. Dipoles come from the stress less the perfect supercell's, averaged over the defect's own symmetry. Charged formation energies have Kumagai and Oba's correction, with r²SCAN's static permittivity and its slope in the strain. Their dipoles take the band edge's own slope, in place of the program's estimated offset.", "known_error": "Against measurements, and as a share of their mean size, HSE06 missed the volumes of 12 dopants in Si, Ge, GaAs and diamond by 20% on average, the pressure shifts of 16 levels in Si, Ge, GaAs and InP by 19%, and the traceless dipoles of 6 defects in Si and diamond by 26%, with every clear sign right. Most of those levels' shifts are largely the band's own. No other host was checked, and so no oxide or nitride.", "definitions": "Strain and stress are positive in tension. The conventional cell's a lies along x and its b in the plane of x and y, and tensors are listed as xx, yy, zz, yz, xz and xy. The elastic dipole is minus the formation energy's slope in the strain, with the atoms' chemical potentials fixed. The relaxation volume is that energy's slope in the pressure, where 1 Å³ is 6.24 meV/GPa. It's the crystal's change of volume at a fixed number of sites. An atom's listed neighbours are only its nearest, and may leave out bonds that are over about a tenth longer. A charged defect's values depend on where its electrons go, and have the Fermi level tied to the valence band's top unless they name the conduction band. Where a strain splits either edge, dipoles and slopes take its mean, while the series takes the highest valence state and the lowest conduction one. Under biaxial strain the crystal is a film on the named plane with a free face, and under uniaxial stress a bar along the named direction with free sides, both by linear elasticity. Slopes are for the printed orientation under each equivalent plane or direction. The series takes at each sign the one that lowers the energy most, as if the defect could turn. Each charge is oriented and turned by itself, so the difference of two charges' printed slopes needn't be a level's.", "notes": ["At a biaxial strain of +1% in HSE06, the charge -1 may have changed its form, as its energy is 19 meV lower than the stresses account for."], "host_crystal": {"space_group": "F-43m", "a_b_c_Å": {"HSE06": [6.141, 6.141, 6.141], "DD-r²SCAN": [6.122, 6.122, 6.122], "r²SCAN": [6.132, 6.132, 6.132]}, "volume_per_atom_Å3": {"HSE06": 28.94, "DD-r²SCAN": 28.68, "r²SCAN": 28.82}, "bulk_modulus_GPa": {"HSE06": 54, "DD-r²SCAN": 55, "r²SCAN": 54}, "elastic_constants_in_HSE06_GPa": {"C11": 87, "C12": 37, "C44": 44}, "band_gap_eV": {"HSE06": 0.73, "DD-r²SCAN": 0.73, "r²SCAN": 0.42}, "gap_under_pressure_meV_per_GPa": {"HSE06": 153.1, "DD-r²SCAN": 145.1, "r²SCAN": 141.1}, "dipole_to_add_per_unit_charge_for_the_conduction_band_in_HSE06_eV": [8.2, 8.2, 8.2, 0.0, 0.0, 0.0]}, "states": [{"charge": -1, "net_spin_μB": 1, "structure_in_HSE06": {"point_group_within_0.04_Å": "3m", "in_words": "One Cu has 4 Sb at 2.54 to 2.58 Å, and lies on a site of Ga, which in the perfect crystal has 4 neighbours at a mean 2.66 Å. The largest moments, in μB, are 0.16 on Sb and 0.10 on Cu.", "nearest_atoms_Å": ["Cu 0.00 0.00 0.00", "Sb -1.44 1.44 1.52", "Sb -1.44 -1.52 -1.44", "Sb 1.52 1.43 -1.44", "Sb 1.49 -1.49 1.49"]}, "Bader_charges_and_volumes_in_HSE06": "Cu -0.02 e and 18.4 Å³; the perfect host's Ga +0.44 e and 20.6 Å³; the perfect host's Sb -0.44 e and 37.3 Å³", "elastic_dipole_eV": {"HSE06": [-2.7, -2.7, -2.7, 2.2, -2.2, 2.2], "DD-r²SCAN": [-3.0, -3.0, -3.0, 2.2, -2.2, 2.2], "r²SCAN": [-3.1, -3.1, -3.1, 2.1, -2.1, 2.1]}, "relaxation_volume_Å3": {"HSE06": -7.9, "DD-r²SCAN": -8.8, "r²SCAN": -9.3}, "relaxation_volume_with_the_Fermi_level_at_the_conduction_band_Å3": {"HSE06": -32.5, "DD-r²SCAN": -32.1, "r²SCAN": -31.9}, "slopes_of_the_formation_energy": {"meV_per_%_of_biaxial_strain": {"(0 0 1), (0 1 0), (1 0 0)": {"HSE06": 31, "DD-r²SCAN": 35, "r²SCAN": 36}}, "meV_per_%_of_strain_under_uniaxial_stress": {"[1 1 0], [1 0 -1], [0 1 1]": {"HSE06": -7, "DD-r²SCAN": -5, "r²SCAN": -5}, "[1 -1 0], [0 1 -1], [1 0 1]": {"HSE06": 37, "DD-r²SCAN": 39, "r²SCAN": 39}}}}, {"charge": -2, "net_spin_μB": 0, "structure_in_HSE06": {"point_group_within_0.04_Å": "-43m", "in_words": "One Cu has 4 Sb at 2.54 Å, and lies on a site of Ga, which in the perfect crystal has 4 neighbours at a mean 2.66 Å.", "nearest_atoms_Å": ["Cu 0.00 0.00 0.00", "Sb -1.47 1.46 1.46", "Sb 1.46 -1.47 1.46", "Sb -1.47 -1.46 -1.46", "Sb 1.46 1.46 -1.47"]}, "Bader_charges_and_volumes_in_HSE06": "Cu -0.03 e and 18.2 Å³", "elastic_dipole_eV": {"HSE06": [-2.3, -2.3, -2.3, 0.0, 0.0, 0.0], "DD-r²SCAN": [-2.7, -2.7, -2.7, 0.0, 0.0, 0.0], "r²SCAN": [-2.8, -2.8, -2.8, 0.0, 0.0, 0.0]}, "relaxation_volume_Å3": {"HSE06": -6.8, "DD-r²SCAN": -7.9, "r²SCAN": -8.5}, "relaxation_volume_with_the_Fermi_level_at_the_conduction_band_Å3": {"HSE06": -55.9, "DD-r²SCAN": -54.4, "r²SCAN": -53.7}, "slopes_of_the_formation_energy": {"meV_per_%_of_biaxial_strain": {"(0 0 1), (0 1 0), (1 0 0)": {"HSE06": 26, "DD-r²SCAN": 31, "r²SCAN": 32}}, "meV_per_%_of_strain_under_uniaxial_stress": {"[1 1 0], [1 -1 0], [1 0 -1], [0 1 1], [0 1 -1], [1 0 1]": {"HSE06": 13, "DD-r²SCAN": 15, "r²SCAN": 16}}}}], "levels": [{"transition": "(-1/-2)", "above_the_valence_band_eV": {"HSE06": 0.18, "DD-r²SCAN": 0.21, "r²SCAN": 0.14}, "growth_of_its_distance_from_the_valence_band_meV_per_GPa": {"HSE06": 7, "DD-r²SCAN": 6, "r²SCAN": 5}, "growth_of_its_distance_from_the_conduction_band_meV_per_GPa": {"HSE06": 146, "DD-r²SCAN": 139, "r²SCAN": 136}}], "agreement_of_the_methods": "Each of the defect's volumes and slopes has 3 methods. Of the 10 that aren't close to zero, they agree on every sign, and their range is a median 14% of the largest size. They agree on the order of the charges' volumes.", "series_in_HSE06": {"hydrostatic_pressure": {"volume_change_%": [-1.5, 0.0, 1.5], "pressure_GPa": [0.83, 0.0, -0.77], "band_gap_eV": [0.858, 0.734, 0.612], "charge_-1": {"change_in_formation_energy_meV": [-42, 0, 38], "mean_distance_from_Cu_to_its_4_nearest_Sb_Å": [2.534, 2.548, 2.562]}, "charge_-2": {"change_in_formation_energy_meV": [-38, 0, 33], "mean_distance_from_Cu_to_its_4_nearest_Sb_Å": [2.524, 2.536, 2.549]}, "(-1/-2)_above_the_valence_band_eV": [0.186, 0.181, 0.177]}, "biaxial_strain_on_(0 0 1)_unless_another_is_named": {"strain_%": [-2.0, -1.0, 0.0, 1.0, 2.0], "stress_GPa": [-2.0, -0.96, 0.0, 0.9, 1.73], "volume_change_per_unit_strain": 1.16, "band_gap_eV": [0.836, 0.788, 0.734, 0.565, 0.399], "rise_of_the_valence_top_beyond_its_mean_slope_meV": [84, 40, 0, 73, 143], "what_spin–orbit_coupling_would_add_to_that_rise_meV": [4, 1, 0, -33, -59], "charge_-1": {"change_in_formation_energy_meV": [-223, -103, 0, -89, -180], "mean_distance_from_Cu_to_its_4_nearest_Sb_Å": [2.527, 2.537, 2.548, 2.559, 2.571]}, "charge_-2": {"change_in_formation_energy_meV": [-229, -109, 0, -122, -240], "mean_distance_from_Cu_to_its_4_nearest_Sb_Å": [2.516, 2.526, 2.536, 2.547, 2.559]}, "(-1/-2)_above_the_valence_band_eV": [0.175, 0.176, 0.181, 0.148, 0.122]}, "uniaxial_stress_along_[1 1 0]_unless_another_is_named": {"strain_%": [-1.0, 0.0, 1.0], "stress_GPa": [-0.93, 0.0, 0.88], "volume_change_per_unit_strain": 0.56, "band_gap_eV": [0.717, 0.734, 0.653], "rise_of_the_valence_top_beyond_its_mean_slope_meV": [61, 0, 34], "what_spin–orbit_coupling_would_add_to_that_rise_meV": [-27, 0, -6], "charge_-1": {"direction": ["[1 -1 0]", null, "[1 1 0]"], "change_in_formation_energy_meV": [-127, 0, -42], "mean_distance_from_Cu_to_its_4_nearest_Sb_Å": [2.543, 2.548, 2.554]}, "charge_-2": {"change_in_formation_energy_meV": [-136, 0, -56], "mean_distance_from_Cu_to_its_4_nearest_Sb_Å": [2.531, 2.536, 2.542]}, "(-1/-2)_above_the_valence_band_eV": [0.173, 0.181, 0.167]}}, "run_times": ["HSE06 relaxation and search for lower states of the perfect supercell, in the DFT code (256 atoms): 101 s on one H100.", "HSE06 relaxation and search for lower states, in the DFT code, 3 runs (256 atoms): 127 to 351 s each on one H100.", "HSE06 relaxations and searches for lower states under strain of the perfect supercell, in the DFT code, 4 runs (256 atoms): 193 to 376 s each on one H100.", "HSE06 relaxations and searches for lower states under strain, in the DFT code, 2 runs (256 atoms): 923 to 1,150 s each on one H100.", "DD-r²SCAN relaxation and search for lower states of the perfect supercell, in the DFT code (256 atoms): 137 s on one H100.", "DD-r²SCAN relaxation and search for lower states, in the DFT code, 2 runs (256 atoms): 154 to 229 s each on one H100.", "r²SCAN relaxation and search for lower states of the perfect supercell, in the DFT code (256 atoms): 336 s on 32 vCPUs (Intel Xeon).", "r²SCAN relaxation and search for lower states, in the DFT code, 2 runs (256 atoms): 921 to 1,594 s each on 32 vCPUs (AMD EPYC 9755)."]}